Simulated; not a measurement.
{"material": "amorphous Si₄₅La₃₆Ta₁₉ oxide", "family": "silicate, aluminate and oxynitride glasses", "design": {"Al": 0, "Mg": 0, "Sr": 0, "La": 36, "Y": 0, "Sc": 0, "Ta": 19, "Ti": 0, "nitrogen": 0}, "nominal_atomic_percent": {"Si": 15.44, "La": 12.35, "Ta": 6.52, "O": 65.69}, "method": "One small cell of this glass, which a learned potential quenched from the melt. r²SCAN in the DFT code relaxed the atoms without spin, in a cell whose volume the potential had set, and HSE06 was run on the result. A gap lies between a cell's highest filled and lowest empty levels at Γ, so tail and defect states count. The formation energy is from the elements' crystals and O₂ and N₂ molecules, with no correction. The quench is many orders of magnitude faster than any real melt's, and the glass has no hydrogen or pores, so a deposited film may be denser or lighter. This composition may crystallise or unmix when it is really melted.", "check_against_measurements": "None of these values has been checked against measurements.", "atoms_in_the_cell": {"La": 9, "O": 50, "Si": 12, "Ta": 5}, "shows_crystalline_order": false, "formation_energy_ev_per_atom": -3.226, "r2scan_gap_ev": 4.232, "hse06_gap_ev": 5.397, "relaxation": {"converged": true, "steps": 16, "energy_change_ev": -0.247, "largest_force_left_ev_per_angstrom": 0.04}, "structure_from_the_learned_potential": {"cubic_cell_side_angstrom": 10.373, "positions_angstrom": {"La": [[4.759, 4.663, 8.268], [5.386, 2.04, 5.062], [10.218, 5.21, 8.541], [2.98, 7.962, 7.507], [6.47, 8.865, 3.019], [5.407, 0.731, 9.277], [0.183, 7.626, 4.817], [8.35, 1.91, 0.93], [2.201, 6.987, 1.077]], "O": [[5.989, 7.043, 1.436], [5.911, 1.735, 1.102], [6.875, 8.389, 5.49], [9.412, 3.819, 2.38], [1.839, 3.095, 6.85], [2.164, 4.666, 9.261], [4.237, 3.502, 0.139], [2.502, 1.634, 9.363], [4.395, 2.361, 7.534], [9.852, 9.822, 9.099], [6.193, 4.289, 6.14], [4.377, 3.205, 2.851], [6.705, 5.781, 9.859], [3.331, 5.407, 6.691], [3.3, 5.602, 2.436], [10.15, 8.415, 0.843], [8.915, 7.296, 8.934], [1.265, 10.306, 7.239], [2.6, 8.361, 5.282], [2.707, 8.697, 2.549], [7.913, 9.901, 1.32], [6.421, 4.229, 1.574], [5.174, 9.213, 0.283], [5.782, 6.998, 7.752], [3.981, 6.994, 9.589], [6.816, 9.011, 8.645], [0.754, 9.946, 4.418], [0.309, 6.174, 3.032], [7.649, 2.134, 3.406], [9.32, 8.919, 6.712], [10.139, 0.428, 2.116], [2.165, 1.067, 3.101], [4.82, 10.196, 3.856], [0.821, 5.538, 6.264], [10.213, 2.131, 4.172], [8.239, 6.12, 6.596], [8.587, 4.227, 4.829], [1.111, 7.638, 9.088], [3.805, 10.096, 7.916], [0.172, 5.528, 0.537], [0.081, 2.952, 9.982], [2.486, 4.073, 4.511], [6.904, 1.478, 6.611], [7.559, 1.907, 9.112], [8.432, 3.65, 7.368], [1.964, 3.441, 1.851], [3.256, 0.959, 5.54], [8.959, 8.604, 3.272], [8.291, 6.028, 1.785], [9.422, 1.247, 7.252]], "Si": [[2.97, 4.135, 2.958], [0.615, 0.883, 3.479], [7.755, 4.61, 6.176], [10.045, 8.268, 9.561], [6.874, 5.714, 1.107], [5.189, 3.135, 1.398], [2.104, 4.533, 6.052], [9.793, 5.387, 1.955], [9.318, 9.362, 1.907], [8.05, 2.031, 7.572], [8.911, 3.044, 3.774], [10.048, 10.17, 7.504]], "Ta": [[5.739, 7.674, 9.764], [1.893, 3.167, 10.31], [2.72, 1.351, 7.334], [2.933, 9.827, 4.028], [7.45, 7.888, 7.132]]}}, "structure_relaxed_by_dft": {"cubic_cell_side_angstrom": 10.373, "positions_angstrom": {"La": [[4.766, 4.596, 8.276], [5.391, 2.093, 5.155], [10.283, 5.212, 8.61], [2.957, 7.934, 7.439], [6.104, 9.124, 2.582], [5.347, 0.713, 9.275], [10.301, 7.632, 4.841], [8.345, 1.965, 0.969], [2.326, 7.066, 1.088]], "O": [[6.077, 6.991, 1.337], [5.881, 1.596, 1.247], [6.702, 8.505, 5.55], [9.548, 3.806, 2.438], [1.85, 3.14, 6.85], [2.227, 4.624, 9.269], [4.247, 3.328, 0.153], [2.424, 1.647, 9.332], [4.386, 2.317, 7.512], [9.871, 9.782, 9.159], [6.251, 4.303, 6.113], [4.394, 3.21, 2.893], [6.64, 5.679, 9.772], [3.375, 5.402, 6.684], [3.312, 5.582, 2.388], [10.16, 8.397, 0.902], [8.958, 7.234, 9.033], [1.186, 10.317, 7.206], [2.601, 8.396, 5.27], [3.281, 8.715, 2.573], [7.896, 9.936, 1.123], [6.429, 4.14, 1.512], [5.182, 9.148, 0.301], [5.79, 6.965, 7.752], [4.005, 6.975, 9.566], [6.739, 9.026, 8.618], [0.76, 9.802, 4.295], [0.215, 6.236, 3.102], [7.73, 2.18, 3.391], [9.192, 9.018, 6.771], [10.046, 0.409, 2.111], [2.149, 0.928, 2.991], [4.854, 10.34, 4.019], [0.858, 5.614, 6.319], [10.276, 2.04, 4.19], [8.23, 6.213, 6.458], [8.704, 4.178, 4.901], [1.148, 7.622, 9.14], [3.75, 10.097, 7.885], [0.423, 5.52, 0.643], [0.056, 3.043, 10.022], [2.466, 4.139, 4.5], [6.959, 1.532, 6.66], [7.413, 2.073, 9.18], [8.436, 3.753, 7.448], [1.99, 3.384, 1.885], [3.116, 1.011, 5.507], [8.739, 8.606, 3.198], [8.379, 5.863, 1.536], [9.407, 1.328, 7.486]], "Si": [[2.976, 4.131, 2.955], [0.602, 0.788, 3.43], [7.806, 4.648, 6.177], [10.077, 8.236, 9.62], [6.895, 5.611, 1.007], [5.181, 3.038, 1.44], [2.11, 4.574, 6.06], [9.881, 5.367, 1.955], [9.209, 9.347, 1.864], [8.026, 2.137, 7.677], [9.019, 3.027, 3.813], [9.996, 10.208, 7.589]], "Ta": [[5.763, 7.608, 9.718], [1.895, 3.156, 10.332], [2.668, 1.339, 7.302], [2.98, 9.828, 4.04], [7.382, 7.951, 7.069]]}}, "run_times": ["a learned potential's quench at 7 K/ps in LAMMPS, 4 melts to a run, 4 runs (402 to 403 atoms): 3,059 to 3,662 s each on 4 vCPUs (AMD EPYC, Intel Xeon).", "a learned potential's quench of 6 small cells in LAMMPS (76 atoms): 213 s on 4 vCPUs (AMD EPYC).", "r²SCAN relaxation, 6 runs (76 to 82 atoms): 70 to 160 s each on 16 vCPUs (AMD EPYC, Intel Xeon).", "r²SCAN single point, 6 runs (76 to 82 atoms): 7 to 13 s each on 16 vCPUs (AMD EPYC, Intel Xeon).", "HSE06 single point, 6 runs (76 to 82 atoms): 18 to 78 s each on 16 vCPUs (AMD EPYC, Intel Xeon)."]}